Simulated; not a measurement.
{"property": "how strain changes a point defect's energies", "host": "bixbyite In2O3", "formula": "In2O3", "defect": "Ge on a site of In paired with N on a site of O", "symbol": "Ge_In–N_O", "method": "Plane-wave PAW DFT, in a supercell of 160 sites with one k-point away from Γ, Gaussian smearing of 0.01 eV and no symmetry, at 0 K and without vibrations, dispersion or spin–orbit coupling. Each charge starts from its own lowest site, structure and spin, which a search of many sites, rebonded shapes and random moves had found in r²SCAN and HSE06, without strain and with an older build. HSE06 relaxed the atoms to 0.005 eV/Å without strain, and to 0.01 at each strain of the series. DD-r²SCAN and r²SCAN each moved the atoms again, without strain. Each method has its own lattice and elastic constants, and its cutoff's middle is 510 eV in HSE06, 570 eV in DD-r²SCAN and 570 eV in r²SCAN. DD-r²SCAN is a dielectric-dependent global hybrid on r²SCAN, whose 23.2% of exact exchange is the inverse of r²SCAN's optical permittivity. Each relaxed cell was searched for lower electronic states, with an open shell's net spin held. A strained one starts from the unstrained structure and magnetic order, so another form may come lower under strain. Dipoles come from the stress less the perfect supercell's, averaged over the defect's own symmetry. Charged formation energies have Kumagai and Oba's correction, with r²SCAN's static permittivity and its slope in the strain. Their dipoles take the band edge's own slope, in place of the program's estimated offset.", "known_error": "Against measurements, and as a share of their mean size, HSE06 missed the volumes of 12 dopants in Si, Ge, GaAs and diamond by 20% on average, the pressure shifts of 16 levels in Si, Ge, GaAs and InP by 19%, and the traceless dipoles of 6 defects in Si and diamond by 26%, with every clear sign right. Most of those levels' shifts are largely the band's own. No other host was checked, and so no oxide or nitride.", "definitions": "Strain and stress are positive in tension. The conventional cell's a lies along x and its b in the plane of x and y, and tensors are listed as xx, yy, zz, yz, xz and xy. The elastic dipole is minus the formation energy's slope in the strain, with the atoms' chemical potentials fixed. The relaxation volume is that energy's slope in the pressure, where 1 Å³ is 6.24 meV/GPa. It's the crystal's change of volume at a fixed number of sites. An atom's listed neighbours are only its nearest, and may leave out bonds that are over about a tenth longer. A charged defect's values depend on where its electrons go, and have the Fermi level tied to the valence band's top unless they name the conduction band. Where a strain splits either edge, dipoles and slopes take its mean, while the series takes the highest valence state and the lowest conduction one. Under biaxial strain the crystal is a film on the named plane with a free face, and under uniaxial stress a bar along the named direction with free sides, both by linear elasticity. Slopes are for the printed orientation under each equivalent plane or direction. The series takes at each sign the one that lowers the energy most, as if the defect could turn. Each charge is oriented and turned by itself, so the difference of two charges' printed slopes needn't be a level's. The values hold only for the printed form and its copies under the host's symmetry. Any form on an unlike site or along an unlike bond wasn't strained, though it can lie close in energy and have slopes of the other sign.", "notes": ["By the search it can also take the charge +5, at which it wasn't strained.", "All the methods share a supercell and k-point that needn't have the host's symmetry. Where an unpaired electron has nearly equal orbitals to choose from, that can pick one or turn the dipole.", "In HSE06 the correction for the charge's images gives +3 Å³ of the relaxation volume of the charge +3, which is less sure for that."], "host_crystal": {"space_group": "Ia-3", "a_b_c_Å": {"HSE06": [10.139, 10.139, 10.139], "DD-r²SCAN": [10.079, 10.079, 10.079], "r²SCAN": [10.157, 10.157, 10.157]}, "volume_per_atom_Å3": {"HSE06": 13.03, "DD-r²SCAN": 12.8, "r²SCAN": 13.1}, "bulk_modulus_GPa": {"HSE06": 171, "DD-r²SCAN": 186, "r²SCAN": 169}, "elastic_constants_in_HSE06_GPa": {"C11": 260, "C12": 127, "C44": 67}, "band_gap_eV": {"HSE06": 2.64, "DD-r²SCAN": 3.67, "r²SCAN": 1.67}, "gap_under_pressure_meV_per_GPa": {"HSE06": 37.1, "DD-r²SCAN": 35.6, "r²SCAN": 33.7}, "dipole_to_add_per_unit_charge_for_the_conduction_band_in_HSE06_eV": [6.3, 6.3, 6.3, 0.0, 0.0, 0.0]}, "states": [{"charge": 3, "net_spin_μB": 1, "structure_in_HSE06": {"point_group_within_0.04_Å": "1", "in_words": "One N lies between the sites, with 1 O at 1.34 Å and 1 Ge at 1.87 Å. One Ge has 4 O at 1.83 to 1.93 Å and 1 N at 1.87 Å, and lies 0.48 Å from a site of In, which in the perfect crystal has 6 neighbours at a mean 2.19 Å. A site of O, which in the perfect crystal has 4 neighbours at a mean 2.18 Å, is empty, with 3 In at 2.27 to 2.37 Å and 1 Ge at 2.47 Å from its middle. The host's other largest moves are O by 0.42 Å. The largest moments, in μB, are 0.62 on N and 0.24 on O.", "nearest_atoms_Å": ["N -0.29 -0.57 -0.28", "Ge -0.33 1.29 -0.40", "O -1.11 -0.94 -1.27", "O 0.99 1.93 0.70", "O -1.65 1.93 -1.51", "O -1.56 1.62 1.04", "O 0.88 1.59 -1.86", "In -0.43 -2.13 2.11", "In 1.90 0.53 2.21", "In 2.27 -2.18 -0.20"]}, "Bader_charges_and_volumes_in_HSE06": "N -0.49 e and 13.8 Å³; Ge +2.41 e and 7.3 Å³; the perfect host's In +1.97 e and 12.1 Å³; the perfect host's O -1.32 e and 13.6 Å³", "elastic_dipole_eV": {"HSE06": [1.3, 10.4, 2.4, 3.4, -2.4, 2.2], "DD-r²SCAN": [0.8, 10.0, 2.0, 3.5, -2.4, 2.4], "r²SCAN": [1.4, 10.2, 2.6, 3.5, -2.1, 2.4]}, "relaxation_volume_Å3": {"HSE06": 4.4, "DD-r²SCAN": 3.7, "r²SCAN": 4.5}, "relaxation_volume_with_the_Fermi_level_at_the_conduction_band_Å3": {"HSE06": 22.2, "DD-r²SCAN": 20.8, "r²SCAN": 20.7}, "slopes_of_the_formation_energy": {"meV_per_%_of_biaxial_strain": {"(0 0 1)": {"HSE06": -93, "DD-r²SCAN": -87, "r²SCAN": -90}, "(0 1 0)": {"HSE06": 64, "DD-r²SCAN": 73, "r²SCAN": 62}, "(1 0 0)": {"HSE06": -115, "DD-r²SCAN": -112, "r²SCAN": -115}}, "meV_per_%_of_strain_under_uniaxial_stress": {"[1 1 0]": {"HSE06": -60, "DD-r²SCAN": -62, "r²SCAN": -62}, "[1 -1 0]": {"HSE06": -3, "DD-r²SCAN": 1, "r²SCAN": 1}, "[1 0 -1]": {"HSE06": -10, "DD-r²SCAN": -6, "r²SCAN": -7}, "[1 0 1]": {"HSE06": 53, "DD-r²SCAN": 56, "r²SCAN": 49}, "[0 1 -1]": {"HSE06": 6, "DD-r²SCAN": 7, "r²SCAN": 7}, "[0 1 1]": {"HSE06": -83, "DD-r²SCAN": -85, "r²SCAN": -85}}}}, {"charge": 0, "net_spin_μB": 0, "structure_in_HSE06": {"point_group_within_0.1_Å": "1", "in_words": "One Ge has 1 N at 1.92 Å and 5 O at 1.98 to 2.01 Å, and lies on a site of In, which in the perfect crystal has 6 neighbours at a mean 2.18 Å. One N has 1 Ge at 1.92 Å and 3 In at 2.15 to 2.19 Å, and lies 0.21 Å from a site of O, which in the perfect crystal has 4 neighbours at a mean 2.18 Å.", "nearest_atoms_Å": ["N 0.61 -0.41 -0.61", "Ge -0.61 0.41 0.61", "O -1.98 -0.83 -0.11", "O 0.14 -0.79 2.01", "O -1.48 1.71 -0.63", "O 0.61 1.74 1.47", "O -1.92 1.23 1.90", "In 1.83 0.45 -2.16", "In -0.64 -1.70 -1.85", "In 1.49 -2.03 0.57"]}, "Bader_charges_and_volumes_in_HSE06": "Ge +2.42 e and 7.1 Å³; N -1.56 e and 14.2 Å³", "elastic_dipole_eV": {"HSE06": [-9.5, -9.2, -9.6, -1.1, -0.8, 1.3], "DD-r²SCAN": [-10.3, -10.0, -10.4, -1.1, -0.9, 1.3], "r²SCAN": [-9.3, -9.1, -9.3, -1.0, -0.7, 1.2]}, "relaxation_volume_Å3": {"HSE06": -8.9, "DD-r²SCAN": -8.8, "r²SCAN": -8.7}, "slopes_of_the_formation_energy": {"meV_per_%_of_biaxial_strain": {"(0 0 1)": {"HSE06": 94, "DD-r²SCAN": 99, "r²SCAN": 90}, "(0 1 0)": {"HSE06": 101, "DD-r²SCAN": 105, "r²SCAN": 96}, "(1 0 0)": {"HSE06": 95, "DD-r²SCAN": 100, "r²SCAN": 91}}, "meV_per_%_of_strain_under_uniaxial_stress": {"[1 1 0]": {"HSE06": 14, "DD-r²SCAN": 17, "r²SCAN": 15}, "[1 -1 0]": {"HSE06": 49, "DD-r²SCAN": 51, "r²SCAN": 46}, "[1 0 -1]": {"HSE06": 23, "DD-r²SCAN": 25, "r²SCAN": 23}, "[1 0 1], [0 1 1]": {"HSE06": 46, "DD-r²SCAN": 48, "r²SCAN": 43}, "[0 1 -1]": {"HSE06": 18, "DD-r²SCAN": 20, "r²SCAN": 17}}}}], "levels": [{"transition": "(+3/0)", "notes": ["These charges' lowest forms are different centres, on unlike sites, along unlike axes or with their parts exchanged. So this level and its shifts hold only if the defect can move from one to the other."], "above_the_valence_band_eV": {"HSE06": 1.56, "DD-r²SCAN": 1.96, "r²SCAN": 0.75}, "growth_of_its_distance_from_the_valence_band_meV_per_GPa": {"HSE06": -28, "DD-r²SCAN": -26, "r²SCAN": -28}, "growth_of_its_distance_from_the_conduction_band_meV_per_GPa": {"HSE06": 65, "DD-r²SCAN": 62, "r²SCAN": 61}}], "agreement_of_the_methods": "Each of the defect's volumes and slopes has 3 methods. Of the 20 that aren't close to zero, they agree on every sign, and their range is a median 9% of the largest size. They agree on the order of the charges' volumes.", "series_in_HSE06": {"hydrostatic_pressure": {"volume_change_%": [-1.5, 0.0, 1.5], "pressure_GPa": [2.66, 0.0, -2.47], "band_gap_eV": [2.734, 2.637, 2.543], "charge_+3": {"change_in_formation_energy_meV": [66, 0, -74], "the_same_at_the_conduction_band_meV": [355, 0, -358], "mean_distance_from_N_to_its_1_nearest_O_Å": [1.336, 1.337, 1.338], "mean_distance_from_Ge_to_its_4_nearest_O_Å": [1.874, 1.881, 1.888]}, "charge_0": {"change_in_formation_energy_meV": [-146, 0, 138], "mean_distance_from_Ge_to_its_1_nearest_N_Å": [1.91, 1.919, 1.929], "mean_distance_from_N_to_its_1_nearest_Ge_Å": [1.91, 1.919, 1.929]}, "(+3/0)_between_different_centres_above_the_valence_band_eV": [1.486, 1.556, 1.627]}, "biaxial_strain_on_(0 0 1)_unless_another_is_named": {"strain_%": [-2.0, -1.0, 0.0, 1.0, 2.0], "stress_GPa": [-5.54, -2.7, 0.0, 2.56, 4.99], "volume_change_per_unit_strain": 1.02, "band_gap_eV": [2.72, 2.685, 2.637, 2.558, 2.467], "rise_of_the_valence_top_beyond_its_mean_slope_meV": [38, 15, 0, 13, 33], "charge_+3": {"plane": ["(0 1 0)", "(0 1 0)", null, "(1 0 0)", "(1 0 0)"], "change_in_formation_energy_meV": [-46, -25, 0, -83, -159], "the_same_at_the_conduction_band_meV": [202, 117, 0, -321, -671], "mean_distance_from_N_to_its_1_nearest_O_Å": [1.335, 1.336, 1.337, 1.337, 1.337], "mean_distance_from_Ge_to_its_4_nearest_O_Å": [1.869, 1.875, 1.881, 1.885, 1.889]}, "charge_0": {"plane": ["(0 1 0)", "(0 1 0)", null, "(0 0 1)", "(0 0 1)"], "change_in_formation_energy_meV": [-200, -101, 0, 94, 188], "mean_distance_from_Ge_to_its_1_nearest_N_Å": [1.913, 1.916, 1.919, 1.923, 1.927], "mean_distance_from_N_to_its_1_nearest_Ge_Å": [1.913, 1.916, 1.919, 1.923, 1.927]}, "(+3/0)_between_different_centres_above_the_valence_band_eV": [1.505, 1.531, 1.556, 1.615, 1.672]}, "uniaxial_stress_along_[1 1 0]_unless_another_is_named": {"strain_%": [-1.0, 0.0, 1.0], "stress_GPa": [-1.81, 0.0, 1.74], "volume_change_per_unit_strain": 0.35, "band_gap_eV": [2.654, 2.637, 2.612], "rise_of_the_valence_top_beyond_its_mean_slope_meV": [5, 0, 3], "charge_+3": {"direction": ["[1 0 1]", null, "[0 1 1]"], "change_in_formation_energy_meV": [-41, 0, -74], "the_same_at_the_conduction_band_meV": [8, 0, -151], "mean_distance_from_N_to_its_1_nearest_O_Å": [1.336, 1.337, 1.335], "mean_distance_from_Ge_to_its_4_nearest_O_Å": [1.88, 1.881, 1.882]}, "charge_0": {"direction": ["[1 -1 0]", null, "[1 1 0]"], "change_in_formation_energy_meV": [-49, 0, 13], "mean_distance_from_Ge_to_its_1_nearest_N_Å": [1.916, 1.919, 1.918], "mean_distance_from_N_to_its_1_nearest_Ge_Å": [1.916, 1.919, 1.918]}, "(+3/0)_between_different_centres_above_the_valence_band_eV": [1.554, 1.556, 1.585]}}, "run_times": ["HSE06 relaxation and search for lower states of the perfect supercell, in the DFT code (160 atoms): 33 s on one H200.", "HSE06 relaxation and search for lower states, in the DFT code, 2 runs (160 atoms): 34 to 35 s each on one H100.", "HSE06 relaxations and searches for lower states under strain of the perfect supercell, in the DFT code (160 atoms): 53 s on one H100.", "HSE06 relaxations and searches for lower states under strain of the perfect supercell, in the DFT code, 7 runs (160 atoms): 56 to 116 s each on one H200.", "HSE06 relaxations and searches for lower states under strain, in the DFT code, 2 runs (160 atoms): 217 to 234 s each on one H100.", "DD-r²SCAN relaxation and search for lower states of the perfect supercell, in the DFT code (160 atoms): 50 s on one H100.", "DD-r²SCAN relaxation and search for lower states, in the DFT code, 2 runs (160 atoms): 56 to 58 s each on one H100.", "r²SCAN relaxation and search for lower states of the perfect supercell, in the DFT code (160 atoms): 91 s on 16 vCPUs (AMD EPYC).", "r²SCAN relaxation and search for lower states, in the DFT code, 2 runs (160 atoms): 156 to 225 s each on 16 vCPUs (AMD EPYC, Intel Xeon)."]}